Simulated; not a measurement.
{"formula": "Cs5Re2N6", "space_group": "C2/c", "property": "magnetic ground state among collinear orders", "method": {"name": "r²SCAN+rVV10", "program": "dft", "known_error": "On insulators without a U in our tests, it told rightly whether a magnet has a net moment or is an antiferromagnet in 124 of 135, missed measured ordered moments by 0.4 μB on average, and gave an order to 9 of 22 that really have none. Its competing phases and elements may have used any of our builds. Put on one zero, their energies agreed within 0.13 meV per atom in nine of ten, but about one magnetic run in fifty ended in another state."}, "notes": ["The moments are spins alone, and a site's is that within a sphere whose radius is about 0.4 of its atom's shortest bond.", "A label such as N1 counts that element's sites, in the structure's order.", "The values leave out spin–orbit coupling."], "caution": "Some of these results are doubtful; see the notes after them.", "values": {"magnetic_order": "antiferromagnetic", "kind_of_order_is_decided_in_this_method": true, "net_moment_μB_per_formula_unit": 0.0, "site_moments_μB": {"Re": [0.14, -0.14], "N1": [0.02, -0.02, 0.01, -0.01], "N2": [0.01, -0.01], "N3": [0.04, -0.04]}, "list_of_orders": [{"order": "the ground state's order (spins opposed in all of the Re–Re pairs at 6.18 Å, half at 6.68 Å, half at 6.74 Å, half at 7.09 Å and none at 7.13 Å)", "energy_meV_per_magnetic_atom": -1.7}, {"order": "spins opposed in all of the Re–Re pairs at 6.18 Å, half at 6.68 Å, half at 6.74 Å, half at 7.09 Å and all at 7.13 Å", "energy_meV_per_magnetic_atom": -1.7}, {"order": "spins opposed in none of the Re–Re pairs at 6.18 Å, none at 6.68 Å, all at 6.74 Å, all at 7.09 Å and all at 7.13 Å", "energy_meV_per_magnetic_atom": -0.3}, {"order": "spins opposed in none of the Re–Re pairs at 6.18 Å, half at 6.68 Å, all at 6.74 Å, all at 7.09 Å and half at 7.13 Å", "energy_meV_per_magnetic_atom": -0.1}, {"order": "parallel spins", "energy_meV_per_magnetic_atom": 0}]}, "structure": {"cell": {"a": 11.991, "b": 6.611, "c": 16.515, "beta": 99.47}, "sites": [["Cs", "4e", 0, -0.0213, 0.25], ["Cs", "8f", 0.0606, 0.2371, 0.9779], ["Cs", "8f", 0.1637, 0.5799, 0.6956], ["Re", "8f", 0.2237, 0.3251, 0.4215], ["N", "8f", 0.0853, 0.3404, 0.3649], ["N", "8f", 0.1754, 0.0835, 0.6365], ["N", "8f", 0.262, 0.0596, 0.469]], "relaxed_in": "r²SCAN+rVV10", "starting_structure": "a guess, made by putting other elements into another crystal's structure, and relaxing or resizing it with learned potentials"}, "ground_state": {"method": "r²SCAN+rVV10", "program": "dft", "energy_above_hull_meV_per_atom": 41}, "notes_on_the_results": {"notes": ["By their coarse meshes of k-points, the list's energies can be several meV off.", "The crystal's relaxation moved far from the starting structure.", "Spins are parallel out to 2.75 Å, and opposed in all of the Re–Re pairs at 6.18 Å and in all at 6.61 Å. Each spin is spread over several atoms or lies between them. The spin density's absolute value adds up to 1.28 μB per formula unit, and the moments within atomic spheres, without their signs, to 0.44. The state that counts as parallel spins has a net moment of 1.00 μB per formula unit.", "This is the lowest state found from 22 collinear starts. The list's distances and energies, per Re, are from rougher runs with fewer k-points, on the structure relaxed from parallel spins. With the full k-points, and relaxed only where that promised a gain, this state lies 1.6 meV per Re below parallel spins. Relaxing this order promised next to no gain, so its structure is the one to which the parallel start relaxed. Most of the moment lies outside the spheres of the atoms that count as magnetic, so these energies aren't couplings between those atoms' spins. The list leaves out the starts that lost their opposed spins, or that were compared only on other k-points, and some higher states.", "Where a spin is spread over several atoms, as here, the gap in r²SCAN+rVV10 was typically about half of HSE06's in our tests."]}}